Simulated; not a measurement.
{"formula": "Ba2HfTe2S2", "space_group": "I4/mmm", "property": "band gap", "method": {"name": "HSE06, without phonons or spin–orbit coupling, but for the values that name the coupling", "program": "dft"}, "notes": ["The change that spin–orbit coupling makes to the gap is from HSE06 made self-consistent with it.", "In our tests on 16 gaps under 4 eV, HSE06 with the coupling was 0.2 eV narrower than measured on average, and it can be 1 eV narrower in an ionic crystal.", "The remaining notes are on the crystal's structure and ground state.", "The ground state's two gaps alone don't show whether spin–orbit coupling has inverted the bands."], "values": {"band_gap_eV": 0.81, "gap_type": "direct", "valence_top_at": "Γ", "conduction_bottom_at": "Γ", "least_direct_gap_eV": 0.81, "band_gap_with_spin_orbit_eV": 0.56, "least_direct_gap_with_spin_orbit_eV": 0.56}, "structure": {"cell": {"a": 4.995, "c": 17.385}, "sites": [["Ba", "4e", 0, 0, 0.3689], ["Hf", "2a", 0, 0, 0], ["Te", "4e", 0, 0, 0.1674], ["S", "4c", 0, 0.5, 0]], "relaxed_in": "r²SCAN+rVV10", "starting_structure": "a guess, made by putting other elements into another crystal's structure, and relaxing or resizing it with learned potentials"}, "ground_state": {"method": "r²SCAN+rVV10", "program": "dft", "energy_above_hull_meV_per_atom": 0, "band_gap_eV": 0.45, "band_gap_with_spin_orbit_eV": 0.23, "magnetic_order": "none"}, "notes_on_the_results": {"on_the_method": {"known_error": "In our tests on 27 semiconductors to which it gave under 1 eV, HSE06 missed the measured gap by 0.2 eV on average."}}, "run_times": {"this_property": ["HSE06 single point with band energies (7 atoms, 64 k-points, bands at 1 k-point): 22 s on 16 vCPUs (AMD EPYC).", "HSE06+SOC single point (7 atoms, 64 k-points): 1.8 min on 16 vCPUs (AMD EPYC).", "HSE06+SOC single point with band energies (7 atoms, 64 k-points, bands at 3 k-points): 3.8 min on 16 vCPUs (AMD EPYC).", "Together these used 95 vCPU-minutes."]}}